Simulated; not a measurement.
{"material": "P6₃/mmc Ti₂GaN(0001) on 4H SiC(10-10)", "family": "metals on semiconductors and insulators", "design": {"substrate": "SiC 4H", "film": "Ti2GaN", "fit": 1}, "method": "One abrupt interface between two stoichiometric slabs in vacuum, at 0 K, with the film strained to the substrate. Indices are on the axes of each space group's standard setting. Each crystal was relaxed beforehand in r²SCAN+rVV10 in VASP. The learned potential PET-MAD ranked its faces and endings, and with D3 chose the arrangement, and but for magnetic metals and some other magnets set the film's thinning and inner displacements and each slab's far face, which DFT holds as they are. r²SCAN+rVV10 in our DFT code (PAW, 480 eV, dipole correction) relaxed up to 6 Å on each side of the interface, and the same atoms of each slab alone, for up to three pairs of endings. The values are those of the pair with the highest work of separation less the cost of its two cuts, which is the potential's less what the bare slabs gain in DFT. Band edges are those of the unstrained bulk crystals in HSE06, plus any spin–orbit shift from r²SCAN in VASP, lined up by the atoms' potentials in each slab's middle, and followed to the interface along any field there.", "check_against_measurements": {"summary": "The barriers were compared with published measurements on 249 pairs, whatever face was measured and with a pair's two barriers related by its measured gap, and were 0.45 eV off for electrons and 0.53 for holes (root mean square), with the largest misses on wide gaps. Their differences between two substrates under one metal beat predicting none, though for electrons only narrowly without the gaps of over 5 eV, but those between two metals on one substrate didn't: they were 0.44 eV off against 0.38, though 70% of those measured at 0.2 eV or more had the right sign. The works were compared with those of 62 pairs, mostly from liquid drops on ceramics or glass and then raised by 28% (the median by which the solid metals' calculated surface energies exceed their liquids' measured surface tensions), and were 0.76 J/m² too high on average, most of all on nitrides, SiC and diamond, and their differences were worse than predicting none (1.04 against 0.54 J/m²). The dipole is unchecked. Where two metals' barriers were calculated to differ by 0.65 eV or more, the measured difference was typically a third of that, so a ranking of metals is the calculation's, and may not hold in real contacts. The 25 electron barriers that were calculated at 0.6 eV or less, with 1.5 eV or more for holes, were 0.5 eV too low on average. About a fifth of the library was added after this comparison: most of its magnets, ordered alloys and semimetals, every crystal of over 24 atoms, and those with Pr, Nd or a noble gas. Eleven electron barriers with those metals, seven of them Cr's, were then 0.77 eV off, or 0.43 without Cr on BN, which was 2.2 eV too low. Three more were stopped unfinished.", "properties": {"electron barrier": {"bar": "missed, with an error in a change of substrate of 0.63 eV, against a bar of 0.40 and 1.31 for predicting no change", "least_change_taken_as_resolved": "0.65 eV"}, "hole barrier": {"bar": "missed, with an error in a change of substrate of 0.80 eV, against a bar of 0.40 and 1.71 for predicting no change", "least_change_taken_as_resolved": "0.8 eV"}}, "failed": {"a barrier's change between two metals on one substrate": "an error of 0.44 eV, against a bar of 0.40 and 0.38 for predicting no change", "work of separation": "an error in a change of 1.04 J/m², against a bar of 0.45 and 0.54 for predicting no change"}}, "known_limit": "Against measurements of liquid metals on crystals with a gap, this method's works of separation did worse than predicting no change. They are those of ideal, clean faces, and can be many times the measured ones, above all on diamond, SiC and nitrides.", "warnings": ["Nothing tests how far the two crystals would react in time, or whether this interface could be grown. Other faces, endings or oxygen contents can give very different values."], "caution": "Some of these results are doubtful; see the notes after them.", "substrate": {"formula": "SiC", "space_group": "P6_3mc (4H)", "lattice_lengths_A": [3.074, 3.074, 10.063], "face": "(10-10)", "cells_in_the_ending": 1, "outer_planes_before_relaxing": "SiC, Si₂C₂ at 0.9 Å, SiC at 1.8 Å, SiC at 2.7 Å", "on_the_relaxed_bare_face": "each element's outermost atom lies at a depth of 0.0 Å for C and 0.1 Å for Si", "hse06_gap_eV": 3.14, "r2scan_rvv10_gap_without_spin_orbit_coupling_eV": 2.57, "spin_orbit_coupling_included": false, "bare_ionisation_energy_eV": 6.39, "bare_electron_affinity_eV": 3.25}, "film": {"formula": "Ti2GaN", "space_group": "P6_3/mmc", "lattice_lengths_A": [2.993, 2.993, 13.243], "face": "(0001)", "cells_in_the_ending": 1, "outer_planes_before_relaxing": "Ti, N at 1.2 Å, Ti at 2.3 Å", "on_the_relaxed_bare_face": "each element's outermost atom lies at a depth of 0.0 Å for Ti, 1.1 Å for N and 4.4 Å for Ga", "note": "The lattice lengths are the unstrained crystal's, and the bare levels the strained film's.", "bare_work_function_eV": 4.86}, "fit": "4 cells of Ti₂GaN(0001) on 1 of SiC(10-10), with [11-20] along [1-210], in 30.9 Å² and 88 atoms; the film is strained by +2.7% and −2.9% in the plane and +0.2% along its normal", "values": {"electron_barrier_eV": 1.39, "hole_barrier_eV": 1.75, "work_of_separation_J_per_m2": 4.66, "shortest_distance_across_A": 2.08, "interface_dipole_eV": 0.22}, "standard_errors": {}, "definitions": {"electron_barrier_eV": "The substrate's conduction edge less the Fermi level.", "hole_barrier_eV": "The Fermi level less the substrate's valence edge.", "work_of_separation_J_per_m2": "The energy to part the interface into two relaxed slabs, with the film still strained.", "shortest_distance_across_A": "The shortest distance between an atom of the substrate and one of the film.", "interface_dipole_eV": "How far joining raises the film's levels against the substrate's, from where a common vacuum level puts them."}, "search": ["the learned potential PET-MAD, with D3's dispersion, relaxed 32 placings of 2 pairs of endings, and has a work of separation of 5.25 J/m² for this one", "SiC ends, before relaxing and in one cell of its face, in SiC, Si₂C₂ at 0.9 Å, SiC at 1.8 Å, SiC at 2.7 Å", "Ti₂GaN ends, before relaxing and in one cell of its face, in Ti, N at 1.2 Å, Ti at 2.3 Å"], "other_endings": [], "bonding": "shortest distance across 2.08 Å (Ti–C, the film's atom first); contacts within 1.17 times their covalent radii and 0.7 Å of both atoms' shortest: Ti–C 9.7 per nm² at 2.08–2.52 Å, Ti–Si 22.6 per nm² at 2.47–2.94 Å", "structure": {"cell_A": [[3.074, 0.0, 0.0], [0.0, 10.063, 0.0], [0.0, 0.0, 44.8]], "symbols": "Si C Si Si C C Si C Si C Si Si C C Si C Si C Si Si C C Si C Si C Si Si C C Si C Si C Si Si C C Si C Si C Si Si C C Si C Si C Si Si C C Si C Ga Ti N Ti Ga Ti N Ti Ga Ti N Ti Ga Ti N Ti Ga Ti N Ti Ga Ti N Ti Ga Ti N Ti Ga Ti N Ti", "substrate_atoms": 56, "positions_from_the_learned_potential_A": [[1.54, 2.4, 7.36], [1.54, 0.69, 7.29], [3.07, 9.98, 7.9], [3.07, 5.07, 8.21], [3.07, 8.19, 8.14], [3.07, 3.26, 7.91], [1.54, 7.62, 8.88], [1.54, 5.69, 8.95], [0.0, 2.47, 9.86], [3.07, 0.63, 9.82], [1.54, 0.0, 10.69], [1.54, 5.05, 10.75], [1.54, 8.18, 10.73], [1.54, 3.17, 10.68], [3.07, 7.58, 11.59], [3.07, 5.66, 11.6], [1.54, 2.52, 12.49], [1.54, 0.62, 12.49], [3.07, 0.0, 13.37], [3.07, 5.03, 13.37], [3.07, 8.18, 13.37], [3.07, 3.15, 13.37], [1.54, 7.55, 14.26], [1.54, 5.66, 14.26], [0.0, 2.52, 15.15], [0.0, 0.62, 15.15], [1.54, 0.0, 16.04], [1.54, 5.03, 16.04], [1.54, 8.18, 16.04], [1.54, 3.15, 16.04], [3.07, 7.55, 16.92], [3.07, 5.66, 16.92], [1.54, 2.52, 17.81], [1.54, 0.62, 17.81], [3.07, 0.0, 18.7], [3.07, 5.03, 18.7], [3.07, 8.18, 18.7], [3.07, 3.15, 18.7], [1.54, 7.55, 19.58], [1.54, 5.66, 19.58], [0.0, 2.52, 20.5], [0.0, 0.63, 20.5], [1.54, 0.02, 21.4], [1.54, 5.01, 21.32], [1.54, 8.2, 21.35], [1.54, 3.13, 21.41], [0.0, 7.55, 22.18], [3.07, 5.66, 22.16], [1.54, 2.54, 23.25], [1.54, 0.65, 23.22], [0.0, 0.02, 24.11], [3.07, 4.98, 23.89], [0.0, 8.2, 23.95], [3.07, 3.14, 24.12], [1.54, 7.44, 24.65], [1.54, 5.58, 24.71], [0.01, 5.23, 37.51], [1.55, 6.06, 35.35], [0.01, 6.89, 34.19], [0.01, 5.21, 33.04], [1.54, 6.04, 30.9], [0.01, 5.16, 28.8], [0.01, 6.93, 27.76], [1.55, 6.11, 26.72], [1.55, 2.72, 37.51], [0.01, 3.55, 35.35], [1.54, 4.38, 34.19], [1.54, 2.69, 33.04], [0.01, 3.52, 30.9], [1.54, 2.65, 28.69], [1.55, 4.33, 27.6], [0.01, 3.56, 26.34], [0.01, 0.2, 37.51], [1.55, 1.03, 35.35], [0.01, 1.86, 34.19], [0.01, 0.18, 33.04], [1.54, 1.0, 30.9], [0.01, 0.22, 28.72], [0.01, 1.86, 27.45], [1.54, 0.95, 26.34], [1.55, 7.75, 37.51], [0.01, 8.58, 35.35], [1.54, 9.41, 34.19], [1.54, 7.72, 33.04], [0.01, 8.55, 30.9], [1.54, 7.78, 28.83], [1.54, 9.42, 27.6], [0.01, 8.57, 26.4]], "relaxed_positions_A": [[1.54, 2.4, 7.36], [1.54, 0.69, 7.29], [3.07, 9.98, 7.9], [3.07, 5.07, 8.21], [3.07, 8.19, 8.14], [3.07, 3.26, 7.91], [1.54, 7.62, 8.88], [1.54, 5.69, 8.95], [0.0, 2.47, 9.86], [3.07, 0.63, 9.82], [1.54, 0.0, 10.69], [1.54, 5.05, 10.75], [1.54, 8.18, 10.73], [1.54, 3.17, 10.68], [3.07, 7.58, 11.59], [3.07, 5.66, 11.6], [1.54, 2.52, 12.49], [1.54, 0.62, 12.49], [3.07, 0.0, 13.37], [3.07, 5.03, 13.37], [3.07, 8.18, 13.37], [3.07, 3.15, 13.37], [1.54, 7.55, 14.26], [1.54, 5.66, 14.26], [0.0, 2.52, 15.15], [0.0, 0.62, 15.15], [1.54, 0.0, 16.04], [1.54, 5.03, 16.04], [1.54, 8.18, 16.04], [1.54, 3.15, 16.04], [3.07, 7.55, 16.92], [3.07, 5.66, 16.92], [1.54, 2.52, 17.81], [1.54, 0.62, 17.81], [3.07, 0.0, 18.7], [3.07, 5.03, 18.7], [3.07, 8.18, 18.7], [3.07, 3.15, 18.7], [1.54, 7.55, 19.58], [1.54, 5.66, 19.58], [0.0, 2.52, 20.5], [0.0, 0.63, 20.5], [1.54, 0.02, 21.4], [1.54, 5.01, 21.33], [1.54, 8.19, 21.35], [1.54, 3.13, 21.4], [0.0, 7.54, 22.19], [3.07, 5.66, 22.18], [1.54, 2.53, 23.24], [1.54, 0.64, 23.21], [0.0, 0.02, 24.13], [3.07, 4.97, 23.92], [0.0, 8.19, 23.97], [3.08, 3.14, 24.09], [1.54, 7.45, 24.68], [1.54, 5.59, 24.74], [0.01, 5.21, 37.57], [1.54, 6.04, 35.41], [0.0, 6.87, 34.26], [0.0, 5.19, 33.1], [1.54, 6.01, 30.96], [0.0, 5.15, 28.83], [0.0, 6.93, 27.79], [1.54, 6.11, 26.75], [1.55, 2.69, 37.57], [0.01, 3.52, 35.41], [1.54, 4.35, 34.26], [1.54, 2.67, 33.1], [0.0, 3.5, 30.96], [1.54, 2.67, 28.75], [1.54, 4.32, 27.63], [0.0, 3.51, 26.35], [0.01, 0.18, 37.57], [1.54, 1.01, 35.41], [0.0, 1.84, 34.26], [0.0, 0.15, 33.1], [1.54, 0.98, 30.96], [0.0, 0.21, 28.77], [0.0, 1.87, 27.56], [1.54, 1.01, 26.43], [1.55, 7.73, 37.57], [0.01, 8.55, 35.41], [1.54, 9.39, 34.26], [1.54, 7.7, 33.1], [0.0, 8.53, 30.96], [1.54, 7.79, 28.84], [1.54, 9.45, 27.65], [0.0, 8.59, 26.45]], "largest_force_eV_per_A": 0.076}, "notes_on_the_results": {"warnings": ["Alone, the slab of SiC has states deep in its gap, as a face that isn't fully reconstructed does. Its bare levels, the dipole and the work may therefore be far from a real surface's, and so may the line-up where the crystals hardly bond."]}, "run_times": ["structure search with the learned potential PET-MAD and D3 (88 atoms): 215 s on 16 vCPUs (AMD EPYC).", "r²SCAN+rVV10 potentials and edges of a bulk crystal in our DFT code (8 atoms): 9 s on 16 vCPUs (AMD EPYC).", "HSE06 band edges of a bulk crystal in our DFT code (8 atoms): 6 s on 16 vCPUs (AMD EPYC).", "r²SCAN+rVV10 relaxation of a slab in our DFT code, 3 runs (32 to 88 atoms): 45 to 199 s each on 16 vCPUs (AMD EPYC, Intel Xeon).", "r²SCAN+rVV10 single point of a slab in our DFT code, 3 runs (32 to 88 atoms): 21 to 94 s each on 16 vCPUs (AMD EPYC)."]}